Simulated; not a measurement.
{"formula": "CaAcAl3O7", "space_group": "P2_1", "property": "effective masses", "method": {"name": "r²SCAN without spin–orbit coupling or phonons, as the bare bands' conductivity masses, averaged over each edge's carriers at 300 K", "program": "The DFT code and BoltzTraP2 26.3.1"}, "notes": ["A carrier's mass is the harmonic mean over directions.", "The distance to the next band is the least at one k-point, among the states within 0.1 eV of the edge.", "A density-of-states mass gives the effective density of states at 300 K, and can lie under the conductivity mass where a band isn't parabolic.", "Spin–orbit coupling on its heavy atoms can change the masses markedly.", "Coordinates of k are in the reciprocal axes of the conventional cell.", "The remaining notes are on the crystal's structure and ground state.", "The gap in r²SCAN is typically 20 to 30% too narrow, by our tests."], "caution": "Some of these results are doubtful; see the notes after them.", "values": {"electron_mass_mₑ": 0.45, "electron_masses_by_direction_mₑ": {"at 23° from [101]": 0.42, "along b": 0.44, "along [10−1]": 0.47}, "electron_density_of_states_mass_mₑ": 0.44, "effective_density_of_conduction_states_at_300_K_per_cm3": 7.3e+18, "conduction_bottom_at": "Γ", "distance_to_the_next_conduction_band_eV": 1.12, "hole_mass_mₑ": 8.3, "hole_masses_by_direction_mₑ": {"at 20° from a": 6.0, "at 20° from the normal to the ab plane": 9.2, "along b": 11}, "hole_density_of_states_mass_mₑ": 6.7, "effective_density_of_valence_states_at_300_K_per_cm3": 4.4e+20, "valence_top_at": "zone-boundary point k = (0.5, 0, −0.5)", "distance_to_the_next_valence_band_eV": 0.0}, "structure": {"cell": {"a": 5.225, "b": 7.884, "c": 7.857, "beta": 90.77}, "sites": [["Ca", "2a", 0.0192, 0, 0.4167], ["Al", "2a", 0.4602, 0.4755, 0.8783], ["Al", "2a", 0.4641, 0.1889, 0.5935], ["Al", "2a", 0.4984, 0.8309, 0.7563], ["Ac", "2a", 0.0028, 0.6675, 0.0987], ["O", "2a", 0.2039, 0.6846, 0.3966], ["O", "2a", 0.2085, 0.9653, 0.1136], ["O", "2a", 0.3068, 0.6719, 0.846], ["O", "2a", 0.3119, 0.408, 0.0711], ["O", "2a", 0.3157, 0.2289, 0.3964], ["O", "2a", 0.316, -0.0001, 0.6694], ["O", "2a", 0.3232, 0.3435, 0.7248]], "relaxed_in": "r²SCAN", "starting_structure": "a guess, made by putting other elements into another crystal's structure, and relaxing or resizing it with learned potentials"}, "ground_state": {"method": "r²SCAN", "program": "dft", "energy_above_hull_meV_per_atom": 3, "magnetic_order": "none"}, "notes_on_the_results": {"on_the_method": {"known_error": "We have no test on bands as narrow as its holes', whose masses depend strongly on the functional, and whose real carriers often hop as small polarons, while in our tests the electrons' masses of 12 semiconductors were 8% off HSE06's."}}, "run_times": {"this_property": ["r²SCAN single point with band energies, 6 runs (24 atoms, 24 k-points): from 13 s (bands at 46 k-points) to 2.2 min (bands at 320 k-points) on 16 vCPUs, summing to 8.6 min.", "BoltzTraP2, band interpolation and Boltzmann transport (24 atoms, 7 bands, 524 irreducible k-points): 19 s on 4 vCPUs (AMD EPYC).", "Together these used 2.3 vCPU-hours."]}}